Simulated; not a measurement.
{"formula": "NaVF6", "space_group": "C2/m", "property": "band gap", "method": {"name": "HSE06, without phonons or spin–orbit coupling, but for the values that name the coupling", "program": "dft", "known_error": "We have no test on such crystals, and in our tests on other compounds of early transition metals HSE06 was usually wider than the measured gap, mostly an edge of absorption, by 0.4 to 1.0 eV."}, "notes": ["Coordinates of k are in the reciprocal axes of the conventional cell."], "values": {"band_gap_eV": 5.11, "gap_type": "direct", "valence_top_at": "zone-boundary point k = (1, 0, 0)", "conduction_bottom_at": "zone-boundary point k = (1, 0, 0)", "least_direct_gap_eV": 5.11, "band_gap_with_spin_orbit_eV": 5.11}, "structure": {"cell": {"a": 9.574, "b": 5.746, "c": 5.522, "beta": 125.01}, "sites": [["Na", "2a", 0, 0, 0], ["V", "2d", 0, 0.5, 0.5], ["F", "4i", 0.2827, 0, 0.3773], ["F", "8j", 0.0466, 0.281, 0.7644]], "relaxed_in": "r²SCAN", "starting_structure": "a guess, made by putting other elements into another crystal's structure, and relaxing or resizing it with learned potentials"}, "ground_state": {"method": "r²SCAN", "program": "dft", "energy_above_hull_meV_per_atom": 0, "band_gap_eV": 3.63, "magnetic_order": "none"}, "notes_on_the_results": {"notes": ["Spin–orbit coupling doesn't change the gap in r²SCAN on this structure, and so is taken not to change HSE06's."]}, "run_times": {"this_property": ["HSE06 single point with band energies (8 atoms, 48 k-points, bands at 4 k-points): 8 s on 16 vCPUs (AMD EPYC).", "r²SCAN+SOC single point with band energies (8 atoms, 4×4×4 k-mesh, with a search for the band edges over many further k-points): 7 s on 16 vCPUs (AMD EPYC).", "Together these used 4.0 vCPU-minutes.", "Of these, the runs added for a study of the band edges with spin–orbit coupling (methods run: r²SCAN+SOC) used 1.9 vCPU-minutes.", "A calculation may also rest on runs that weren't added for it."]}}